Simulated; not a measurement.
{"subject": "Segregation of Cl to the Σ7 (21-30)[0001] symmetric tilt boundary of Ru (hcp)", "series": ["Guests at the Σ7 (21-30)[0001] symmetric tilt boundary of Ru (hcp), in which the guest changes", "Cl at the grain boundaries of Ru (hcp), in which the boundary changes", "Cl at the Σ7 (21-30)[0001] symmetric tilt boundary of hcp metals, in which the host changes"], "method": "Plane-wave PAW r²SCAN, at a cutoff of 450 eV, with no spin–orbit coupling, zero-point energy or entropy. The periodic cell has 108 sites and one guest for every 0.61 nm² of the boundary, 8.3 Å from its images. Its size is fixed, and its second boundary, whose atoms are held, is 12.2 Å away. The learned potential PET-MAD proposed forms at the boundary from 80 starts. r²SCAN relaxed 6 of those forms, mostly the likeliest to be lowest. The perfect crystal, in a cell of 96 sites, was searched likewise. The starts had the guest both on sites and in holes, and an atom that it replaces goes to the perfect crystal. A guest beside a vacancy wasn't tried, and a large one may lie lower there. Relaxations ran to 0.015 eV/Å, looser than the program's default, on 6 k-points with a Gaussian smearing of 0.25 eV. Each energy is a single point on 39 k-points, at a smearing of 0.15 eV, with a search for lower electronic states, extrapolated to no smearing. In those the program solves a few k-points and interpolates to the rest, which isn't its default, and the search's trials take a coarser mesh. The other cells' meshes are about as dense. The other methods are such single points on r²SCAN's lowest structures, scaled to their own volume of Ru: PBEsol (390 eV, lengths × 0.9954) and RPBE (390 eV, lengths × 1.0116). Neighbours are an element's atoms up to 1.25 times as far as its nearest. A segregation energy is a form's energy less that of the guest's lowest form in the perfect crystal, so a negative one means that the boundary binds it. Whether the guest would dissolve or precipitate isn't tested.", "known_errors": "In our tests on 14 cases in metals, twice the area moved the lowest segregation energy by 0.04 eV on average (6% of the mean size, and at most 0.20 eV), and the change in the work of separation by 0.05 eV on average (5% of the mean size, and at most 0.39 eV). Harder searches on other potentials found a form over 0.05 eV lower, in the bulk or at the boundary, in none of 40 random cases, and on the faces in 1 of 40.", "lab_check": "This sort missed its lab check, of segregation energies in metals. Differences between guests' enthalpies in one metal were off by 0.43 eV, or 139% of their measured size. The median of three of our higher-energy boundaries stood for a polycrystal. Ours is the lowest site's energy at 0 K, while a measurement is made hot, and averages over many sites.", "clean_boundary": {"method": "r²SCAN", "crystal": "hcp", "sigma": 7, "disorientation_deg": 21.79, "energy_J_m2": 1.841, "excess_volume_A": 0.29, "work_of_separation_J_m2": 5.22, "roomiest_hole_radius_A": 2.02, "roomiest_hole_radius_in_the_bulk_A": 1.89, "repeat_in_coincidence_cells": 1, "found_by": "A search of 1,330 trials on interatomic potentials, ranked by the learned PET-MAD, varied the grains' slide, the boundary's number of atoms and its repeat, at the crystal's composition. r²SCAN relaxed the lowest candidates, and this is the lowest of those that ended soundly, or the simplest that ties with it."}, "in_the_perfect_crystal": [{"form": "in place of Ru", "r²SCAN": {"site_without_the_guest": {"neighbours": "12 Ru at a mean 2.67 Å", "Voronoi_volume_A3": 13.5}, "guest_off_that_site_A": 0.53, "guest_to_neighbours_A": {"Ru": [2.31, 2.31, 2.31, 2.82, 2.82, 2.82, 2.82, 2.83, 2.83]}, "guest_Voronoi_volume_A3": 14.2, "largest_move_of_the_host_A": 0.08, "guest_Bader_charge_e": -0.48, "guest_Hirshfeld_moment_muB": 0.0}, "PBEsol": {"guest_Hirshfeld_moment_muB": 0.0}, "RPBE": {"guest_Hirshfeld_moment_muB": 0.0}}], "at_the_boundary": [{"form": "in place of Ru, 0.4 Å from the plane", "such_places_per_nm2": 3.28, "r²SCAN": {"site_without_the_guest": {"neighbours": "9 Ru at a mean 2.61 Å", "Voronoi_volume_A3": 14.0}, "guest_off_that_site_A": 1.0, "guest_to_neighbours_A": {"Ru": [2.24, 2.31, 2.35, 2.36, 2.47]}, "guest_Voronoi_volume_A3": 14.7, "largest_move_of_the_host_A": 0.22, "guest_Bader_charge_e": -0.55, "guest_Hirshfeld_moment_muB": 0.0, "segregation_energy_eV": -2.16}, "PBEsol": {"guest_Hirshfeld_moment_muB": 0.0}, "RPBE": {"guest_Hirshfeld_moment_muB": 0.0}}, {"form": "in place of Ru, 1.6 Å from the plane (the tightest site)", "such_places_per_nm2": 3.28, "r²SCAN": {"site_without_the_guest": {"neighbours": "11 Ru at a mean 2.64 Å", "Voronoi_volume_A3": 13.3}, "guest_off_that_site_A": 1.02, "guest_to_neighbours_A": {"Ru": [2.24, 2.32, 2.34, 2.35, 2.5]}, "guest_Voronoi_volume_A3": 14.7, "largest_move_of_the_host_A": 0.96, "guest_Bader_charge_e": -0.54, "guest_Hirshfeld_moment_muB": 0.0, "segregation_energy_eV": -2.15}}, {"form": "in place of Ru, 0.7 Å from the plane (the roomiest site)", "such_places_per_nm2": 3.28, "r²SCAN": {"site_without_the_guest": {"neighbours": "13 Ru at a mean 2.87 Å", "Voronoi_volume_A3": 16.5}, "guest_off_that_site_A": 0.82, "guest_to_neighbours_A": {"Ru": [2.45, 2.45, 2.46, 2.49, 2.98, 3.0, 3.04]}, "guest_Voronoi_volume_A3": 17.1, "largest_move_of_the_host_A": 0.17, "guest_Bader_charge_e": -0.49, "guest_Hirshfeld_moment_muB": 0.0, "segregation_energy_eV": -2.07}}, {"form": "in place of Ru, 0.7 Å from the plane", "such_places_per_nm2": 3.28, "r²SCAN": {"site_without_the_guest": {"neighbours": "9 Ru at a mean 2.69 Å", "Voronoi_volume_A3": 15.2}, "guest_off_that_site_A": 1.03, "guest_to_neighbours_A": {"Ru": [2.32, 2.34, 2.36, 2.37]}, "guest_Voronoi_volume_A3": 16.6, "largest_move_of_the_host_A": 0.22, "guest_Bader_charge_e": -0.51, "guest_Hirshfeld_moment_muB": 0.0, "segregation_energy_eV": -1.95}}, {"form": "interstitial, 0.6 Å from the plane", "such_places_per_nm2": 6.56, "r²SCAN": {"nearest_site_of_the_clean_cell_A": 1.4, "guest_to_neighbours_A": {"Ru": [2.18, 2.23, 2.24, 2.34, 2.36]}, "guest_Voronoi_volume_A3": 13.2, "largest_move_of_the_host_A": 0.96, "guest_Bader_charge_e": -0.56, "guest_Hirshfeld_moment_muB": 0.0, "segregation_energy_eV": -1.62}}, {"form": "interstitial, 0.6 Å from the plane", "such_places_per_nm2": 6.56, "r²SCAN": {"nearest_site_of_the_clean_cell_A": 1.75, "guest_to_neighbours_A": {"Ru": [2.18, 2.18, 2.25, 2.3, 2.57, 2.7]}, "guest_Voronoi_volume_A3": 12.6, "largest_move_of_the_host_A": 0.45, "guest_Bader_charge_e": -0.57, "guest_Hirshfeld_moment_muB": 0.0, "segregation_energy_eV": -1.52}}], "lowest_form": {"segregation_energy_eV": {"r²SCAN": -2.16, "PBEsol": -2.1, "RPBE": -1.91}, "agreement": "The methods agree on the sign. In r²SCAN, PBEsol and RPBE the boundary binds the guest. They span 0.25 eV, or 12% of the largest."}, "cohesion": {"method": "The cell is parted at the weakest cut that was found for the clean boundary (others may be as weak) by 13 Å of vacuum, with a dipole correction, and relaxed. The change in the work of separation is the guest's energy on the faces less that in its lowest form at the boundary (Rice and Wang's measure), so a positive one strengthens it and a negative one embrittles it. This is ideal brittle parting, with no plasticity, and it matters only as far as the guest gathers there. r²SCAN relaxed 3 of the potential's forms on the faces. Some places that would also draw an added Ru atom out of the perfect crystal aren't counted for an added guest.", "lab_check": "This sort passed its lab check, of the sign of a guest's effect on cohesion in metals. Most of those measurements are loose, and the size of the change is unchecked.", "doubts": ["Some of these results are doubtful; see the notes after them."], "with_the_guest_in_its_lowest_form_on_or_just_under_either_face": {"form": "1.4 Å beyond the outermost plane of a face, with one Ru site left empty 3.3 Å away", "r²SCAN": {"site_without_the_guest": {"neighbours": "5 Ru at a mean 2.57 Å"}, "guest_off_that_site_A": 3.32, "guest_to_neighbours_A": {"Ru": [2.42, 2.42]}, "largest_move_of_the_host_A": 0.12, "guest_Bader_charge_e": -0.54, "guest_Hirshfeld_moment_muB": 0.08, "change_in_work_function_eV": 0.52, "segregation_energy_eV": -6.72}, "PBEsol": {"guest_Hirshfeld_moment_muB": 0.0}, "RPBE": {"guest_Hirshfeld_moment_muB": 0.04}, "change_in_work_of_separation_eV_per_guest": {"r²SCAN": -4.55, "PBEsol": -4.29, "RPBE": -4.49}, "at_this_coverage": {"r²SCAN": {"J_m2": -1.2, "percent_of_the_clean_work": -22.9}}, "agreement": "The methods agree on the sign. In r²SCAN, PBEsol and RPBE it lowers the work of separation of the boundary. They span 0.26 eV, or 6% of the largest."}, "with_the_guest_left_where_that_cut_finds_it": {"form": "1.6 Å beyond the outermost plane of a face, with one Ru site left empty on the other face", "r²SCAN": {"site_without_the_guest": {"neighbours": "5 Ru at a mean 2.57 Å"}, "guest_to_neighbours_A": {"Ru": [2.38, 2.44]}, "largest_move_of_the_host_A": 0.16, "guest_Bader_charge_e": -0.51, "guest_Hirshfeld_moment_muB": 0.01, "change_in_work_function_eV": 0.36, "segregation_energy_eV": -6.6}, "PBEsol": {"guest_Hirshfeld_moment_muB": 0.01}, "RPBE": {"guest_Hirshfeld_moment_muB": 0.02}, "change_in_work_of_separation_eV_per_guest": {"r²SCAN": -4.44, "PBEsol": -4.18, "RPBE": -4.38}, "at_this_coverage": {"r²SCAN": {"J_m2": -1.17, "percent_of_the_clean_work": -22.3}}, "agreement": "The methods agree on the sign. In r²SCAN, PBEsol and RPBE it lowers the work of this parting, which isn't the easiest. They span 0.26 eV, or 6% of the largest."}, "notes_on_the_results": {"doubts": ["In r²SCAN, PBEsol and RPBE, on the faces, the cell without the guest is magnetic, which may be an artefact."]}}, "structure": {"about": "The lowest form at the boundary, relaxed in r²SCAN, in Å, from the guest outwards. The boundary is normal to z.", "cell": [[4.262, 7.154, 0.0], [-4.262, 7.154, 0.0], [0.0, 0.0, 24.483]], "atoms": "Cl 0.00 0.00 0.00; Ru 0.92 1.88 -0.79; Ru 0.84 -0.64 2.06; Ru -1.48 0.94 1.56; Ru -1.30 -1.25 -1.52; Ru -1.48 -1.69 1.04; Ru 0.87 -0.22 -2.67; Ru -1.31 1.30 -2.31; Ru 0.84 -2.83 -1.67; Ru 2.95 0.99 1.39; Ru 0.82 -3.22 1.03; Ru 0.78 1.92 2.80; Ru -3.46 -0.55 -0.18; Ru 2.97 -1.64 0.95; Ru 2.97 -1.25 -1.50; Ru -1.33 3.28 -0.41; Ru -1.35 -1.14 3.54; Ru 2.99 1.28 -2.28; Ru -1.28 -3.84 -0.40; Ru 0.76 3.89 1.02; Ru -3.53 -0.60 2.22; Ru 0.84 2.33 -3.43; Ru -3.43 -0.22 -2.71; Ru -1.30 -0.74 -4.13; Ru -1.35 3.42 2.53; Ru 0.78 -2.69 3.72; Ru -1.36 1.39 4.27; Ru 0.78 -0.13 4.63; Ru -1.37 -3.73 2.51; Ru 2.90 -1.16 3.54; Ru -1.29 -3.29 -3.15; Ru 0.83 4.36 -1.67; Ru 0.83 -2.27 -4.36; Ru 2.97 -0.74 -4.14; Ru -1.29 3.87 -3.15; Ru 0.83 0.28 -5.26; Ru 2.91 1.38 4.27; Ru -1.30 1.81 -4.90; Ru 0.82 -5.34 -0.63; Ru -3.48 -0.13 4.72; Ru 0.78 4.46 3.74; Ru 0.83 -4.80 -3.41; Ru 0.74 -5.20 2.79; Ru 2.97 1.81 -4.90; Ru 0.78 2.39 5.46; Ru -1.35 -3.21 5.20; Ru -3.43 0.28 -5.30; Ru -1.34 -0.63 6.16; Ru -1.30 -2.80 -5.83; Ru 0.83 4.89 -4.37; Ru -1.36 3.95 5.20; Ru 0.83 2.82 -6.09; Ru 0.78 -2.17 6.41; Ru 2.91 -0.64 6.15; Ru -1.30 -0.23 -6.78; Ru 0.78 -4.74 5.47; Ru 0.82 -1.77 -7.04; Ru -1.34 1.90 6.95; Ru 2.95 -0.23 -6.77; Ru -1.30 4.35 -5.83; Ru 0.79 0.38 7.34; Ru 0.83 -4.33 -6.08; Ru 2.92 1.90 6.94; Ru -1.31 2.30 -7.53; Ru 0.82 0.79 -7.98; Ru -3.47 0.38 7.35; Ru 0.79 4.98 6.41; Ru -1.34 -2.70 7.87; Ru 0.79 2.92 8.10; Ru -3.44 0.78 -7.98; Ru 0.82 5.39 -7.04; Ru -1.31 -2.28 -8.52; Ru -1.34 -0.15 8.82; Ru -1.31 -4.85 -7.53; Ru -1.34 4.46 7.87; Ru 0.79 -4.23 8.10; Ru 0.80 -1.68 9.10; Ru 2.92 -0.15 8.82; Ru 0.81 3.33 -8.69; Ru 0.81 -3.82 -8.69; Ru -1.32 0.24 -9.47; Ru 0.81 -1.25 -9.75; Ru -1.31 4.88 -8.52; Ru -1.33 2.41 9.53; Ru 2.94 0.24 -9.47; Ru 0.80 0.89 9.97; Ru -3.45 -1.25 -9.75; Ru -1.32 2.78 -10.04; Ru -3.47 0.89 9.98; Ru 0.80 5.48 9.10; Ru -1.33 -4.75 9.53; Ru -1.33 -2.16 10.58; Ru 0.81 1.22 -10.83; Ru -1.32 -4.38 -10.04; Ru 2.93 -2.16 10.58; Ru 0.81 3.42 10.70; Ru 0.81 -3.73 10.70; Ru -3.46 1.22 -10.83; Ru -1.32 -1.75 -11.22; Ru -1.32 0.39 11.61; Ru 2.94 -1.75 -11.22; Ru 0.81 -3.35 -11.26; Ru 0.81 3.80 -11.26; Ru 0.81 -1.07 11.86; Ru 2.94 0.38 11.61; Ru -3.46 -1.07 11.86; Ru -1.32 2.75 12.06; Ru -1.32 -4.41 12.06"}, "run_times": ["relaxations with the learned potential PET-MAD, which propose the guest's sites, 3 runs (96 to 108 atoms): 72 to 342 s each on 16 vCPUs (AMD EPYC).", "r²SCAN relaxation, 14 runs (96 to 109 atoms): 79 to 696 s each on 8 vCPUs (AMD EPYC).", "r²SCAN single point, with a search for lower electronic states, in the DFT code, 2 runs (96 atoms): 659 to 835 s each on 8 vCPUs (AMD EPYC).", "PBEsol stresses of the perfect crystal, for its lattice, in the DFT code (2 atoms): 13 s on 16 vCPUs (AMD EPYC).", "PBEsol single point, with a search for lower electronic states, in the DFT code, 4 runs (96 to 108 atoms): 377 to 596 s each on 8 vCPUs (AMD EPYC).", "RPBE stresses of the perfect crystal, for its lattice, in the DFT code (2 atoms): 13 s on 16 vCPUs (AMD EPYC).", "RPBE single point, with a search for lower electronic states, in the DFT code, 4 runs (96 to 108 atoms): 423 to 627 s each on 8 vCPUs (AMD EPYC).", "r²SCAN single point, with a search for lower electronic states, in the DFT code, 10 runs (108 to 109 atoms): 35 to 127 s each on one H200.", "r²SCAN relaxation, in which at least one calculation stopped for want of memory: 272 s on 8 vCPUs (AMD EPYC).", "r²SCAN relaxation (108 atoms): 410 s on 16 vCPUs (AMD EPYC).", "r²SCAN relaxation, 4 runs (108 to 109 atoms): 19 to 31 s each on one H200.", "PBEsol single point, with a search for lower electronic states, in the DFT code, 3 runs (108 atoms): 48 to 57 s each on one H200.", "RPBE single point, with a search for lower electronic states, in the DFT code, 3 runs (108 atoms): 42 to 55 s each on one H200."]}